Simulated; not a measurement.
{"formula": "Mg3Ni2Zn", "space_group": "Fd-3m", "property": "Bader charges", "method": {"name": "r²SCAN, with Bader's analysis of the density", "program": "our DFT code", "known_error": "In our tests on over 100 crystals, our DFT code's and VASP's mean charges of an element differed by 0.01 e in the median, and by about 0.3 e at most, in perchlorates, where our DFT code's match a calculation with all the electrons."}, "notes": ["A Bader charge is not an oxidation state: in a salt it's usually smaller, and in an alloy it also counts how the atoms share the space.", "Our own script averages the atoms' charges, and gives any maximum of the density on a bond between two like atoms of a non-metal or metalloid to those atoms.", "Electrons between the atoms, as in an electride, count as an atom's unless the density has a maximum there."], "structure": {"origin_choice": 2, "cell": {"a": 11.407}, "sites": [["Mg", "48f", 0.4269, 0.125, 0.125], ["Ni", "32e", 0.2052, 0.2052, 0.2052], ["Zn", "16c", 0, 0, 0]], "relaxed_in": "r²SCAN", "starting_structure": "a guess, made by putting other elements into another crystal's structure, and relaxing or resizing it with learned potentials"}, "values": {"mean_charges_e": {"Mg": 1.42, "Ni": -1.92, "Zn": -0.42}, "mean_basin_volumes_Å3": {"Mg": 7.6, "Ni": 27.0, "Zn": 16.1}}, "ground_state": {"method": "r²SCAN", "program": "our DFT code", "energy_above_hull_meV_per_atom": 0, "magnetic_order": "none"}, "run_times": {"this_property": ["Our DFT code, r²SCAN single point with Bader charges (24 atoms, 6×6×6 k-mesh): 35 s on 4 vCPUs (AMD EPYC)."]}}